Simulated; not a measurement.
{"material": "P6₃/mmc Zr(0001) on Pm-3m SrTiO₃(100)", "family": "metals on semiconductors and insulators", "design": {"substrate": "SrTiO3", "film": "Zr", "fit": 1}, "method": "One abrupt interface between two stoichiometric slabs in vacuum, at 0 K, with the film strained to the substrate. Indices are on the axes of each space group's standard setting. Each crystal was relaxed beforehand in r²SCAN+rVV10 in VASP. The learned potential PET-MAD ranked its faces and endings, and with D3 chose the arrangement, and but for magnetic metals and some other magnets set the film's thinning and inner displacements and each slab's far face, which DFT holds as they are. r²SCAN+rVV10 in our DFT code (PAW, 480 eV, dipole correction) relaxed up to 6 Å on each side of the interface, and the same atoms of each slab alone, for up to three pairs of endings. The values are those of the pair with the highest work of separation less the cost of its two cuts, which is the potential's less what the bare slabs gain in DFT. Band edges are those of the unstrained bulk crystals in HSE06, plus any spin–orbit shift from r²SCAN in VASP, lined up by the atoms' potentials in each slab's middle, and followed to the interface along any field there.", "check_against_measurements": {"summary": "The barriers were compared with published measurements on 249 pairs, whatever face was measured and with a pair's two barriers related by its measured gap, and were 0.45 eV off for electrons and 0.53 for holes (root mean square), with the largest misses on wide gaps. Their differences between two substrates under one metal beat predicting none, though for electrons only narrowly without the gaps of over 5 eV, but those between two metals on one substrate didn't: they were 0.44 eV off against 0.38, though 70% of those measured at 0.2 eV or more had the right sign. The works were compared with those of 62 pairs, mostly from liquid drops on ceramics or glass and then raised by 28% (the median by which the solid metals' calculated surface energies exceed their liquids' measured surface tensions), and were 0.76 J/m² too high on average, most of all on nitrides, SiC and diamond, and their differences were worse than predicting none (1.04 against 0.54 J/m²). The dipole is unchecked. Where two metals' barriers were calculated to differ by 0.65 eV or more, the measured difference was typically a third of that, so a ranking of metals is the calculation's, and may not hold in real contacts. The 25 electron barriers that were calculated at 0.6 eV or less, with 1.5 eV or more for holes, were 0.5 eV too low on average. About a fifth of the library was added after this comparison: most of its magnets, ordered alloys and semimetals, every crystal of over 24 atoms, and those with Pr, Nd or a noble gas. Eleven electron barriers with those metals, seven of them Cr's, were then 0.77 eV off, or 0.43 without Cr on BN, which was 2.2 eV too low. Three more were stopped unfinished.", "properties": {"electron barrier": {"bar": "missed, with an error in a change of substrate of 0.63 eV, against a bar of 0.40 and 1.31 for predicting no change", "least_change_taken_as_resolved": "0.65 eV"}, "hole barrier": {"bar": "missed, with an error in a change of substrate of 0.80 eV, against a bar of 0.40 and 1.71 for predicting no change", "least_change_taken_as_resolved": "0.8 eV"}}, "failed": {"a barrier's change between two metals on one substrate": "an error of 0.44 eV, against a bar of 0.40 and 0.38 for predicting no change", "work of separation": "an error in a change of 1.04 J/m², against a bar of 0.45 and 0.54 for predicting no change"}}, "known_limit": "Against measurements of liquid metals on crystals with a gap, this method's works of separation did worse than predicting no change. They are those of ideal, clean faces, and can be many times the measured ones, above all on diamond, SiC and nitrides.", "warnings": ["Nothing tests how far the two crystals would react in time, or whether this interface could be grown. Other faces, endings or oxygen contents can give very different values."], "caution": "Some of these results are doubtful; see the notes after them.", "substrate": {"formula": "SrTiO3", "space_group": "Pm-3m", "lattice_lengths_A": [3.902, 3.902, 3.902], "face": "(100)", "cells_in_the_ending": 1, "outer_planes_before_relaxing": "TiO₂, SrO at 2.0 Å", "on_the_relaxed_bare_face": "each element's outermost atom lies at a depth of 0.0 Å for O, 0.1 Å for Ti and 1.8 Å for Sr", "hse06_gap_eV": 3.34, "r2scan_rvv10_gap_without_spin_orbit_coupling_eV": 2.27, "spin_orbit_coupling_included": true, "bare_ionisation_energy_eV": 7.17, "bare_electron_affinity_eV": 3.83}, "film": {"formula": "Zr", "space_group": "P6_3/mmc", "lattice_lengths_A": [3.236, 3.236, 5.14], "face": "(0001)", "cells_in_the_ending": 1, "outer_planes_before_relaxing": "Zr, Zr at 2.6 Å", "note": "The lattice lengths are the unstrained crystal's, and the bare levels the strained film's.", "bare_work_function_eV": 4.38}, "fit": "5 cells of Zr(0001) on 3 of SrTiO₃(100), with [1-100] along [011], in 45.7 Å² and 100 atoms; the film is strained by +2.3% and −1.6% in the plane and −0.3% along its normal", "values": {"electron_barrier_eV": 0.06, "hole_barrier_eV": 3.28, "work_of_separation_J_per_m2": 2.94, "shortest_distance_across_A": 2.2, "interface_dipole_eV": 0.48}, "standard_errors": {"electron_barrier_eV": 0.2, "hole_barrier_eV": 0.2, "interface_dipole_eV": 0.2}, "definitions": {"electron_barrier_eV": "The substrate's conduction edge less the Fermi level.", "hole_barrier_eV": "The Fermi level less the substrate's valence edge.", "work_of_separation_J_per_m2": "The energy to part the interface into two relaxed slabs, with the film still strained.", "shortest_distance_across_A": "The shortest distance between an atom of the substrate and one of the film.", "interface_dipole_eV": "How far joining raises the film's levels against the substrate's, from where a common vacuum level puts them.", "standard_errors": "Rough allowances for tied endings, a field in a slab, charge in r²SCAN's bands or a semimetal's gap on the k-mesh. They aren't statistical, and leave out the method's own error."}, "search": ["the learned potential PET-MAD, with D3's dispersion, relaxed 32 placings of 2 pairs of endings, and has a work of separation of 3.22 J/m² for this one", "SrTiO₃ ends, before relaxing and in one cell of its face, in TiO₂, SrO at 2.0 Å", "Zr ends, before relaxing and in one cell of its face, in Zr, Zr at 2.6 Å"], "other_endings": ["in the same DFT with SrTiO₃ ending in SrO, TiO₂ at 2.0 Å, which ranks 1.22 J/m² behind: electron barrier 0.16 eV, hole barrier 3.18 eV, dipole +2.96 eV and work of separation 1.73 J/m², with a bare ionisation energy of 4.59 eV for SrTiO₃ and Zr–O nearest across (its joined cell's furthest atom, of Zr, moved 0.72 Å; less sure, for charge in r²SCAN's own bands, states deep in a bare slab's gap and a slab that may have changed form)"], "bonding": "shortest distance across 2.20 Å (Zr–O, the film's atom first); contacts within 1.17 times their covalent radii and 0.7 Å of both atoms' shortest: Zr–O 21.9 per nm² at 2.20–2.39 Å, Zr–Ti 6.6 per nm² at 2.81–2.87 Å", "structure": {"cell_A": [[3.902, 3.902, 0.0], [-7.804, 3.902, 0.0], [0.0, 0.0, 43.2]], "symbols": "Sr O Ti O O Sr O Ti O O Sr O Ti O O Sr O Ti O O Sr O Ti O O Sr O Ti O O Sr O Ti O O Sr O Ti O O Sr O Ti O O Sr O Ti O O Sr O Ti O O Sr O Ti O O Sr O Ti O O Sr O Ti O O Sr O Ti O O Zr Zr Zr Zr Zr Zr Zr Zr Zr Zr Zr Zr Zr Zr Zr Zr Zr Zr Zr Zr Zr Zr Zr Zr Zr", "substrate_atoms": 75, "positions_from_the_learned_potential_A": [[-3.9, 3.9, 6.76], [-1.95, 5.85, 6.55], [-1.95, 5.85, 8.45], [-3.9, 5.85, 8.5], [-1.95, 3.9, 8.49], [-3.9, 3.9, 10.5], [-1.95, 5.85, 10.46], [-1.95, 5.85, 12.4], [-3.9, 5.85, 12.4], [-1.95, 3.9, 12.4], [-3.9, 3.9, 14.35], [-1.95, 5.85, 14.35], [-1.95, 5.85, 16.3], [-3.9, 5.85, 16.3], [-1.95, 3.9, 16.3], [-3.9, 3.9, 18.25], [-1.95, 5.85, 18.25], [-1.95, 5.87, 20.18], [-3.89, 5.85, 20.22], [-1.94, 3.88, 20.28], [-3.87, 3.9, 22.01], [-1.86, 5.87, 22.17], [-2.06, 5.97, 24.11], [-3.88, 6.42, 24.12], [-2.11, 3.99, 24.17], [-7.8, 3.9, 6.76], [-5.86, 5.85, 6.55], [1.95, 1.95, 8.45], [-0.0, 1.95, 8.5], [-5.85, 3.9, 8.49], [-7.8, 3.9, 10.5], [-5.85, 5.85, 10.46], [1.95, 1.95, 12.4], [0.0, 1.95, 12.4], [-5.85, 3.9, 12.4], [0.0, 0.0, 14.35], [1.95, 1.95, 14.35], [1.95, 1.95, 16.3], [0.0, 1.95, 16.3], [-5.85, 3.9, 16.3], [0.0, 0.0, 18.25], [1.95, 1.95, 18.25], [-5.84, 5.86, 20.18], [-0.03, 1.96, 20.28], [-5.85, 3.91, 20.22], [-0.0, 0.04, 22.01], [1.98, 2.04, 22.17], [-5.74, 5.75, 24.11], [0.08, 1.8, 24.17], [-5.29, 3.92, 24.12], [0.0, 3.9, 6.76], [-1.95, 1.95, 6.55], [-1.95, 1.95, 8.45], [-0.0, 5.85, 8.5], [1.95, 3.9, 8.49], [0.0, 3.9, 10.5], [-1.95, 1.95, 10.46], [-1.95, 1.95, 12.4], [-3.9, 1.95, 12.4], [1.95, 3.9, 12.4], [0.0, 3.9, 14.35], [-1.95, 1.95, 14.35], [-1.95, 1.95, 16.3], [-3.9, 1.95, 16.3], [1.95, 3.9, 16.3], [0.0, 3.9, 18.25], [-1.95, 1.95, 18.25], [-1.97, 1.94, 20.12], [-3.89, 1.95, 20.19], [1.95, 3.91, 20.19], [0.0, 3.91, 21.99], [-2.16, 1.74, 22.39], [-1.72, 2.19, 24.19], [-0.5, 5.67, 25.33], [1.77, 3.41, 25.33], [0.48, 2.06, 36.65], [-5.54, 5.39, 34.23], [0.5, 2.06, 31.63], [-5.52, 5.4, 29.01], [0.43, 2.05, 26.45], [-1.86, 4.41, 36.65], [-0.07, 3.83, 34.23], [-1.85, 4.4, 31.63], [-0.14, 3.76, 29.09], [-1.86, 4.33, 26.46], [1.26, 5.19, 36.65], [-0.85, 0.71, 34.23], [1.28, 5.18, 31.63], [-0.85, 0.66, 29.08], [1.16, 5.07, 26.61], [-4.2, 6.75, 36.65], [-2.41, 6.18, 34.23], [-4.19, 6.74, 31.63], [-2.41, 6.18, 29.01], [-4.16, 6.75, 26.29], [-4.98, 3.63, 36.65], [-3.2, 3.05, 34.23], [-4.97, 3.62, 31.63], [-3.25, 3.05, 29.09], [-4.96, 3.65, 26.3]], "relaxed_positions_A": [[-3.9, 3.9, 6.76], [-1.95, 5.85, 6.55], [-1.95, 5.85, 8.45], [-3.9, 5.85, 8.5], [-1.95, 3.9, 8.49], [-3.9, 3.9, 10.5], [-1.95, 5.85, 10.46], [-1.95, 5.85, 12.4], [-3.9, 5.85, 12.4], [-1.95, 3.9, 12.4], [-3.9, 3.9, 14.35], [-1.95, 5.85, 14.35], [-1.95, 5.85, 16.3], [-3.9, 5.85, 16.3], [-1.95, 3.9, 16.3], [-3.9, 3.9, 18.25], [-1.95, 5.85, 18.25], [-1.95, 5.86, 20.18], [-3.89, 5.86, 20.23], [-1.95, 3.88, 20.27], [-3.87, 3.91, 22.01], [-1.87, 5.87, 22.19], [-2.04, 5.95, 24.11], [-3.88, 6.44, 24.12], [-2.09, 3.98, 24.16], [-7.8, 3.9, 6.76], [-5.86, 5.85, 6.55], [1.95, 1.95, 8.45], [-0.0, 1.95, 8.5], [-5.85, 3.9, 8.49], [-7.8, 3.9, 10.5], [-5.85, 5.85, 10.46], [1.95, 1.95, 12.4], [0.0, 1.95, 12.4], [-5.85, 3.9, 12.4], [0.0, 0.0, 14.35], [1.95, 1.95, 14.35], [1.95, 1.95, 16.3], [0.0, 1.95, 16.3], [-5.85, 3.9, 16.3], [0.0, 0.0, 18.25], [1.95, 1.95, 18.25], [-5.84, 5.86, 20.18], [-0.03, 1.95, 20.28], [-5.85, 3.92, 20.23], [0.0, 0.03, 22.01], [1.97, 2.03, 22.19], [-5.75, 5.77, 24.11], [0.08, 1.82, 24.16], [-5.27, 3.93, 24.12], [0.0, 3.9, 6.76], [-1.95, 1.95, 6.55], [-1.95, 1.95, 8.45], [-0.0, 5.85, 8.5], [1.95, 3.9, 8.49], [0.0, 3.9, 10.5], [-1.95, 1.95, 10.46], [-1.95, 1.95, 12.4], [-3.9, 1.95, 12.4], [1.95, 3.9, 12.4], [0.0, 3.9, 14.35], [-1.95, 1.95, 14.35], [-1.95, 1.95, 16.3], [-3.9, 1.95, 16.3], [1.95, 3.9, 16.3], [0.0, 3.9, 18.25], [-1.95, 1.95, 18.25], [-1.97, 1.93, 20.14], [-3.9, 1.95, 20.19], [1.94, 3.9, 20.19], [-0.01, 3.89, 22.0], [-2.16, 1.74, 22.37], [-1.72, 2.18, 24.19], [-0.43, 5.68, 25.28], [1.77, 3.48, 25.28], [0.5, 2.09, 36.61], [-5.51, 5.42, 34.19], [0.52, 2.09, 31.59], [-5.48, 5.41, 29.0], [0.48, 2.1, 26.5], [-1.84, 4.43, 36.61], [-0.05, 3.86, 34.19], [-1.82, 4.43, 31.59], [-0.11, 3.78, 29.07], [-1.8, 4.39, 26.51], [1.28, 5.21, 36.61], [-0.83, 0.74, 34.19], [1.3, 5.21, 31.59], [-0.8, 0.66, 29.05], [1.21, 5.11, 26.64], [-4.18, 6.78, 36.61], [-2.39, 6.2, 34.19], [-4.16, 6.77, 31.59], [-2.39, 6.23, 29.0], [-4.12, 6.86, 26.27], [-4.96, 3.65, 36.61], [-3.17, 3.08, 34.19], [-4.94, 3.65, 31.59], [-3.24, 3.09, 29.05], [-4.85, 3.69, 26.27]], "largest_force_eV_per_A": 0.04}, "notes_on_the_results": {"warnings": ["The Fermi level has reached r²SCAN's own conduction band, whose carriers hold it back, so the barriers are less sure. The edges are read just behind the relaxed atoms.", "The joined cell has rearranged, moving an atom of O in SrTiO₃ by 1.3 Å, and another search could end elsewhere.", "The crystals have begun to react or mix, and the values include that. These atoms have lost at least half of their shortest bonds to their own crystal, and are bonded to the other: 2 O of SrTiO₃ (from Ti to Zr)."]}, "run_times": ["structure search with the learned potential PET-MAD and D3 (100 atoms): 233 s on 16 vCPUs (AMD EPYC).", "r²SCAN+rVV10 potentials and edges of a bulk crystal in our DFT code (5 atoms): 4 s on 16 vCPUs (AMD EPYC).", "HSE06 band edges of a bulk crystal in our DFT code (5 atoms): 5 s on 16 vCPUs (Intel Xeon).", "r²SCAN+rVV10 relaxation of a slab in our DFT code, 5 runs (25 to 100 atoms): 55 to 499 s each on 16 vCPUs (AMD EPYC, Intel Xeon).", "r²SCAN+rVV10 single point of a slab in our DFT code, 5 runs (25 to 100 atoms): 48 to 234 s each on 16 vCPUs (AMD EPYC, Intel Xeon)."]}